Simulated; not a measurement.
{"formula": "Bi5Sb7", "space_group": "Cm", "property": "plasma frequency and Fermi velocity", "method": {"name": "r²SCAN+rVV10", "program": "The DFT code and BoltzTraP2 26.3.1", "known_error": "In our tests on 28 metals, its plasma frequencies missed the measured ones by 13% in the median and were mostly too high, most of all in the magnets Fe and FeSn, at 1.7 and 2.6 times the measured."}, "caution": "Some of these results are doubtful; see the notes after them.", "structure": {"cell": {"a": 7.64, "b": 13.244, "c": 8.19, "beta": 108.12}, "sites": [["Bi", "2a", 0, 0, 0], ["Bi", "4b", 0, 0.1666, 0.5037], ["Bi", "4b", 0.4983, 0.1676, 1], ["Sb", "2a", 0.2664, 0, 0.7989], ["Sb", "2a", 0.4994, 0, 0.4988], ["Sb", "2a", 0.7595, 0, 0.3039], ["Sb", "4b", 0.2637, 0.334, 0.7976], ["Sb", "4b", 0.2707, 0.1629, 0.3048]], "relaxed_in": "r²SCAN+rVV10", "starting_structure": "a guess, made by putting other elements into another crystal's structure, and relaxing or resizing it with learned potentials"}, "values": {"plasma_frequency_eV": null, "rms_fermi_velocity_1e5_m_per_s": null, "resistivity_times_mean_free_path_1e-16_ohm_m2": null}, "ground_state": {"method": "r²SCAN+rVV10", "program": "dft", "energy_above_hull_meV_per_atom": 6, "magnetic_order": "none"}, "notes_on_the_results": {"notes": ["BoltzTraP2 interpolated the bands from 9232 irreducible k-points. The sums over the Fermi surface are at 300 K, without spin–orbit coupling. The plasma frequency is Drude's, unscreened. All electrons are taken to have one mean free path λ, which isn't calculated. Correlations that make electrons heavier are left out. The figures below failed a check, so they are only a guide, and aren't given as values.", "The plasma frequency is 0.79 eV normal to the ab plane, 0.62 along b and 0.62 along a, with a root mean square of 0.68. The root-mean-square velocity is 4.20 × 10⁵ m/s. On their own k-mesh, these sums have 0.033 states per eV and atom at the Fermi level.", "The resistivity times λ is 358 × 10⁻¹⁶ Ω m² normal to the ab plane, 579 along b and 590 along a, with a harmonic mean of 483.", "With under 0.02 states per eV and atom at the Fermi level the sums are unsure, since the k-meshes may miss or misjudge such small pockets of carriers.", "The remaining notes are on the crystal's structure and ground state.", "The ground state's bands, in r²SCAN+rVV10, touch or overlap only slightly, and that functional can close a real gap."]}, "run_times": {"this_property": ["r²SCAN+rVV10 single point with band energies, 17 runs (12 atoms, 4×4×4 k-mesh): from 20 s (bands at 64 k-points) to 4.1 min (bands at 1,539 k-points) on 16 vCPUs (AMD EPYC), summing to 31 min.", "BoltzTraP2, band interpolation and Boltzmann transport, 4 runs (12 atoms): from 3 s (4 bands, 64 irreducible k-points) to 9 s (5 bands, 1,152 irreducible k-points) on 4 vCPUs (AMD EPYC), summing to 21 s.", "BoltzTraP2, band interpolation and Boltzmann transport, 2 runs (12 atoms, 5 bands): 35 s (3,314 irreducible k-points) and 4.3 min (9,232 irreducible k-points) on 32 vCPUs (AMD EPYC).", "Together these used 11 vCPU-hours."]}}